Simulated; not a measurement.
{"film": "amorphous In–Ga oxide (In:Ga = 1:5)", "defect": "one H in an oxygen vacancy", "series": "Single H atoms in oxygen vacancies in amorphous In–Ga oxide (In:Ga = 1:5), from site to site", "method": "Plane-wave PAW DFT in our DFT code, at the one k-point (¼, ¼, ¼) and at the film's own fixed lattice. r²SCAN found the structures, with the middle of a smooth cutoff at 330 eV in the searches and then at 540 eV. HSE06, DD-PBE0 and HISS are single points at those structures, at 510 eV. DD-PBE0 has 1/ε∞ = 0.298 of exact exchange, by the film's calculated ε∞, and HISS is a double range-separated hybrid. An even number of electrons was relaxed without spin, and then tested for a lower magnetic state in r²SCAN, but in the hybrids only at saddles with a narrow gap. \"HSE06, relaxed\" is no single point, but has each structure converged again in HSE06. At each charge DFT relaxed starting structures about the site, and for a full shell that stayed there a learned potential proposed more. The lowest form at the site was taken, which needn't be the lowest in the cell. Where hops were searched, it then settled, step by step, into any lower minimum that it reaches with its electrons kept, either over less than 0.2 eV or, if that minimum is no hop away, by a way no higher than its lowest hop. Values are for the settled form unless they say otherwise. Only forms with the H on metal were searched, and a hydroxyl beside trapped electrons may lie lower. Further electrons count as the defect's if a metal within 4.2 Å of the H has a good share of them, so their trap may be a new bond beside it. Some starts at −1 moved metals or an O by 1 to 3 Å to make room for one, and how fast such a form arises is unknown. The learned potential followed up only the first round of those starts, and only where that gave a new or lower form. A hop moves an O or H by over 1.5 Å to another site, or changes what an H is bonded to. It keeps any trapped electrons at every minimum and saddle on its way, and in r²SCAN has a barrier back of at least 0.15 eV. Its barrier is r²SCAN's highest saddle over the start, with no zero-point energy or correction for images. Where it has several, those within 0.1 eV of that one were tested too, and some lower ones, as where its prefactor is large. Its rate adds the waiting time over any of them that lengthens the wait by a quarter or more in some method. An untested one may still be the slowest. A rate is along that one way, and counts no time in any minimum but the start. A hop's end may fall further. A single hop may be undone, so these aren't the activation energies of diffusion. Climbing-image nudged elastic bands (NEBs) ran towards the likeliest neighbouring minima. A saddle was sought at each hump, and any that converged was relaxed down both sides, until saddles, or NEBs with no hump, joined the two ends, or a few rounds had run. The lowest hops found are given, with each sort of end in turn. Rates are from harmonic transition-state theory with quantum modes and no thermal expansion, times Skodje and Truhlar's tunnelling factor for a parabolic barrier. A prefactor is one saddle's rate divided by exp(−barrier/kT), so it includes the zero-point energy, which the barrier leaves out. Every method's rate has r²SCAN's prefactor, in which any other mode within 15 cm⁻¹ of zero counts as 15. The modes are the whole cell's, at the lower cutoff. Structures and charges are r²SCAN's. In, Ga and Zn count as bonded to O within 2.65, 2.35 and 2.5 Å, and to H within 2.45, 2.2 and 2.25. A bond to O is broken or made if it passes that by 0.15 Å on both sides. Coordinates are in Å from the O, the vacant site, the H or the middle of two H.", "film's_making": "The film is modelled by 8 cubic, periodic and stoichiometric cells of 180 atoms, with no surface and no hydrogen of their own. A learned potential cooled each from a melt, at 10 K/ps from 1,900 to 700 K, at no pressure. r²SCAN relaxed the cells to zero pressure, though a cube keeps a shear stress of about 1 GPa, and aged them: it put a vacancy (neutral, and +2) or a proton at each O, or a hydride beside each metal atom, relaxed, undid that and relaxed again, and kept any form that was over 0.04 eV lower with no O–O or metal–metal bond. A wider search can still find lower ones. A sputtered or ALD film isn't made so, and its structure may differ.", "known_errors": "At 34 sites r²SCAN's search was repeated with twice the effort and another seed. Of their 50 lowest barriers, 37 stayed within 0.05 eV. The rest moved by a median of 24%, and three several-fold, mostly as the defect began in another form. At the full cutoff and with opposite finite differences, 12 hops' r²SCAN prefactors moved by 0.08 of a decade (root mean square; 20%), but the harmonic approximation itself wasn't tested. Converged again in cells eight times as large, in r²SCAN at the lower cutoff, 61 barriers moved by 0.10 eV (root mean square; 12% of their mean), and most where the defect rearranges the film widely. Nine more had saddles whose filled level lay over r²SCAN's conduction edge or within 0.3 eV of it, and at least four of those ionised. Even with their electrons kept at the defect, the nine fell by 25% on average (17% in HSE06 at those structures), and two by over 75%. At the same structures, 31 r²SCAN barriers differed in VASP by 0.05 eV (root mean square; 6%). Against the RPA at the same structures, 36 barriers of defects with H were on average 12% lower in r²SCAN, and 7 to 8% in HSE06 and DD-PBE0, while HISS's scattered by 12%. For 24 of bare vacancies, the root mean square difference was 5% in HSE06 and DD-PBE0, 10% in r²SCAN and 14% in HISS.", "lab_check": "We found no measured barrier or rate that is known to be this defect's, so these values are unchecked. Models of films' anneals and transistors' drift that were built on like calculations have missed their tests against measurements.", "cell": {"atoms": "In12 Ga60 O108", "side_Å": 12.97, "film's_density_g/cm³": 5.5}, "site": "cell 1, site 81 (InGa3), an O that was chosen at random, apart from its cell's others", "charges": [{"charge": "+1", "start": {"vacant_O_site_in_the_perfect_film": {"its_metals_(and_how_many_O_each_has)": "Ga at 1.91 Å (4 O), Ga at 2.06 Å (5 O), Ga at 2.07 Å (5 O), In at 2.33 Å (6 O)", "Bader_charge_e": -1.33, "electron's_potential_energy_over_the_mean_at_O_eV": -0.27}, "hydrogen_is": "H on metal", "hydrogen": [{"nearest_O_Å": 2.535, "its_metals": "Ga at 1.69 Å (4 O), In at 1.98 Å (5 O)", "Bader_charge_e": -0.47}]}, "search": "36 relaxations at neighbouring places, 15 NEBs and 21 saddles", "ionising": "It can give electrons to the conduction band, as it becomes a hydroxyl. In r²SCAN the lowest such way found has its top 1.33 eV over the start. That is only an upper bound, and has no rate, since the band lies well over its true edge at this k-point.", "hops": [{"hop": "H moves among the metals", "saddles_on_the_way": 2, "at_the_highest": "a rearrangement on the way", "H_moves_Å": [1.81], "film's_change": {"furthest_move": "Ga by 1.05 Å", "move_over_0.5_Å": "1 Ga and 1 O", "bonds_broken": "2 In–O and 1 Ga–O", "bonds_made": "1 In–O and 1 Ga–O"}, "saddle": {"its_unstable_mode_moves_most": "Ga", "hydrogen": [{"nearest_O_Å": 2.56, "its_metals": "Ga at 1.74 Å (4 O), Ga at 2.08 Å (3 O)", "Bader_charge_e": -0.51}], "moving_O's_metals": "Ga at 1.87 Å (4 O), Ga at 1.95 Å (5 O), Ga at 2.19 Å (5 O)", "atoms_within_3.5_Å_of_the_moving_O_xyz": "O 0.00 0.00 0.00; Ga 0.53 -1.44 -1.06; Ga -1.79 0.30 0.72; Ga -0.55 1.26 -1.70; Ga 1.74 1.74 0.23; O -1.72 1.82 -0.38; O 0.00 -0.34 -2.54; O 0.92 2.33 -1.32; O 0.68 -0.60 2.69; O -2.08 -1.40 1.58; O -1.54 1.05 2.42; Ga -0.53 -1.90 2.36; O 2.27 -1.91 -1.07; O 1.38 2.09 2.00; O -0.57 -2.90 -1.27; O 0.34 -3.07 1.22; O 3.25 0.70 -0.06; Ga 0.18 1.10 3.22", "imaginary_wavenumber_cm⁻¹": 137}, "end": {"hydrogen_is": "H on metal", "hydrogen": [{"nearest_O_Å": 2.482, "its_metals": "Ga at 1.63 Å (3 O), Ga at 1.99 Å (4 O)", "Bader_charge_e": -0.49}]}, "end_over_the_start_eV": {"r²SCAN": 0.35, "HSE06": 0.31, "DD-PBE0": 0.31, "HISS": 0.3, "HSE06, relaxed": 0.3}, "barrier_eV": {"r²SCAN": 0.6, "HSE06": 0.58, "DD-PBE0": 0.59, "HISS": 0.64, "HSE06, relaxed": 0.57}, "barrier's_range_across_methods": {"eV": 0.07, "percent_of_their_mean": 11}, "zero-point_change_eV": -0.03, "rates": {"100 °C": {"prefactor_THz": 92.0, "log10_of_the_rate_per_second": {"r²SCAN": 5.9, "HSE06": 6.2, "DD-PBE0": 5.9, "HISS": 5.3, "HSE06, relaxed": 6.3}, "range_in_decades": 0.9, "H's_rate_over_D's": 1.1}, "250 °C": {"prefactor_THz": 85.0, "log10_of_the_rate_per_second": {"r²SCAN": 8.2, "HSE06": 8.4, "DD-PBE0": 8.2, "HISS": 7.8, "HSE06, relaxed": 8.4}, "range_in_decades": 0.6, "H's_rate_over_D's": 1.1}, "400 °C": {"prefactor_THz": 82.0, "log10_of_the_rate_per_second": {"r²SCAN": 9.4, "HSE06": 9.6, "DD-PBE0": 9.5, "HISS": 9.1, "HSE06, relaxed": 9.6}, "range_in_decades": 0.5, "H's_rate_over_D's": 1.1}}}, {"hop": "from H on metal to a hydroxyl", "saddles_on_the_way": 1, "H_moves_Å": [2.23], "film's_change": {"furthest_move": "O by 0.59 Å", "move_over_0.5_Å": "1 O", "bonds_broken": "2 In–O and 1 Ga–O", "bonds_made": "1 In–O"}, "saddle": {"its_unstable_mode_moves_most": "H", "hydrogen": [{"nearest_O_Å": 1.352, "next_O_Å": 2.74, "between_those_O_Å": 3.08, "nearest_O's_metals": "Ga at 1.87 Å (4 O), Ga at 1.95 Å (5 O), In at 2.40 Å (6 O)", "its_metals": "In at 1.84 Å (4 O)", "Bader_charge_e": 0.08}], "atoms_within_3.5_Å_of_the_moving_H_xyz": "H 0.00 0.00 0.00; O -0.73 -1.11 0.24; In 1.78 0.17 -0.41; Ga -2.38 -0.26 0.48; Ga -0.27 -2.16 -1.33; O 2.13 -1.05 1.37; O 1.56 -1.62 -1.78; O -2.69 0.81 -1.08; In 0.63 -2.38 1.75; O -0.76 2.08 -2.33; O -0.90 -1.26 -2.83; O -2.38 0.54 2.14; O 0.92 1.55 2.80; Ga -0.53 0.51 -3.30; Ga 0.55 3.05 -1.43; O 2.16 2.18 -1.53", "imaginary_wavenumber_cm⁻¹": 1170}, "end": {"hydrogen_is": "a hydroxyl", "hydrogen": [{"nearest_O_Å": 1.003, "next_O_Å": 2.67, "between_those_O_Å": 3.08, "nearest_O's_metals": "Ga at 1.92 Å (4 O), Ga at 2.02 Å (5 O), In at 2.54 Å (6 O)", "Bader_charge_e": 0.48}], "trapped_electrons": {"of_the_highest_filled_level": "In with 4 O has 24% (and gains 0.86 e)"}}, "end_over_the_start_eV": {"r²SCAN": 1.19, "HSE06": 1.13, "DD-PBE0": 1.19, "HISS": 1.32, "HSE06, relaxed": 1.12}, "barrier_eV": {"r²SCAN": 1.52, "HSE06": 1.51, "DD-PBE0": 1.56, "HISS": 1.67, "HSE06, relaxed": 1.5}, "barrier's_range_across_methods": {"eV": 0.17, "percent_of_their_mean": 11}, "zero-point_change_eV": -0.05, "rates": {"100 °C": {"prefactor_THz": 240.0, "log10_of_the_rate_per_second": {"r²SCAN": -6.1, "HSE06": -6.0, "DD-PBE0": -6.7, "HISS": -8.2, "HSE06, relaxed": -5.9}, "range_in_decades": 2.3, "H's_rate_over_D's": 3.0}, "250 °C": {"prefactor_THz": 110.0, "log10_of_the_rate_per_second": {"r²SCAN": -0.5, "HSE06": -0.5, "DD-PBE0": -1.0, "HISS": -2.1, "HSE06, relaxed": -0.4}, "range_in_decades": 1.7, "H's_rate_over_D's": 2.0}, "400 °C": {"prefactor_THz": 86.0, "log10_of_the_rate_per_second": {"r²SCAN": 2.6, "HSE06": 2.6, "DD-PBE0": 2.2, "HISS": 1.4, "HSE06, relaxed": 2.7}, "range_in_decades": 1.3, "H's_rate_over_D's": 1.7}}}, {"hop": "from H on metal to a hydroxyl", "saddles_on_the_way": 1, "H_moves_Å": [3.07], "film's_change": {"furthest_move": "O by 0.84 Å", "move_over_0.5_Å": "2 O", "bonds_broken": "2 In–O and 1 Ga–O", "bonds_made": "1 In–O"}, "saddle": {"its_unstable_mode_moves_most": "H", "hydrogen": [{"nearest_O_Å": 1.388, "next_O_Å": 2.57, "between_those_O_Å": 3.0, "nearest_O's_metals": "Ga at 1.82 Å (4 O), Ga at 1.85 Å (4 O)", "its_metals": "In at 1.77 Å (4 O), Ga at 2.11 Å (4 O)", "Bader_charge_e": 0.0}], "atoms_within_3.5_Å_of_the_moving_H_xyz": "H 0.00 0.00 0.00; O 0.52 0.89 -0.93; In -0.09 -1.68 0.54; Ga -1.21 1.55 -0.79; O 2.01 -1.59 -0.17; Ga 0.88 0.08 -2.51; O -0.94 2.33 0.92; O -2.43 0.44 -1.65; In 2.92 -0.16 1.02; Ga -1.10 1.42 2.61; O -0.36 -1.29 -2.89; O 2.28 1.73 1.69; O -0.15 -3.27 -1.00; O -0.80 -0.21 3.34", "imaginary_wavenumber_cm⁻¹": 953}, "end": {"hydrogen_is": "a hydroxyl", "hydrogen": [{"nearest_O_Å": 0.994, "next_O_Å": 1.68, "between_those_O_Å": 2.67, "nearest_O's_metals": "Ga at 1.88 Å (4 O), Ga at 1.93 Å (4 O)", "Bader_charge_e": 0.61}], "trapped_electrons": {"of_the_highest_filled_level": "In with 4 O has 29% (and gains 0.83 e), Ga with 4 O has 13% (and gains 0.32 e)", "closest_of_those_metals": "In–Ga at 2.84 Å, against 3.23 in the perfect film"}}, "end_over_the_start_eV": {"r²SCAN": 0.77, "HSE06": 0.65, "DD-PBE0": 0.69, "HISS": 0.82, "HSE06, relaxed": 0.65}, "barrier_eV": {"r²SCAN": 1.57, "HSE06": 1.53, "DD-PBE0": 1.57, "HISS": 1.66, "HSE06, relaxed": 1.52}, "barrier's_range_across_methods": {"eV": 0.14, "percent_of_their_mean": 9}, "zero-point_change_eV": -0.05, "rates": {"100 °C": {"prefactor_THz": 250.0, "log10_of_the_rate_per_second": {"r²SCAN": -6.8, "HSE06": -6.2, "DD-PBE0": -6.8, "HISS": -8.0, "HSE06, relaxed": -6.2}, "range_in_decades": 1.8, "H's_rate_over_D's": 2.3}, "250 °C": {"prefactor_THz": 160.0, "log10_of_the_rate_per_second": {"r²SCAN": -1.0, "HSE06": -0.5, "DD-PBE0": -0.9, "HISS": -1.8, "HSE06, relaxed": -0.5}, "range_in_decades": 1.3, "H's_rate_over_D's": 1.8}, "400 °C": {"prefactor_THz": 130.0, "log10_of_the_rate_per_second": {"r²SCAN": 2.3, "HSE06": 2.7, "DD-PBE0": 2.4, "HISS": 1.7, "HSE06, relaxed": 2.7}, "range_in_decades": 1.0, "H's_rate_over_D's": 1.6}}}]}], "note_on_the_runs": "A run of rough relaxations has up to four, with the time of all and the steps of the longest.", "run_times": ["rough r²SCAN relaxations of a search, in our DFT code, 9 runs (180 atoms): 562 to 1,526 s each on 4 vCPUs (AMD EPYC, Intel Xeon).", "rough r²SCAN bands, with their saddles and descents, in our DFT code, 15 runs (180 atoms): 1,162 to 9,193 s each on 4 vCPUs (AMD EPYC, Intel Xeon).", "r²SCAN saddle search and single point, in our DFT code, 4 runs (180 atoms): 192 to 523 s each on 8 vCPUs (AMD EPYC, Intel Xeon).", "single points in HSE06, DD-PBE0, HISS, with the search for lower states, in our DFT code, 6 runs (180 atoms): 43 to 109 s each on one H100.", "HSE06 saddle search and single point, in our DFT code, 3 runs (180 atoms): 29 to 40 s each on one H100.", "r²SCAN relaxation and single point, in our DFT code, 3 runs (180 atoms): 238 to 443 s each on 8 vCPUs (Intel Xeon).", "HSE06 relaxation and single point, in our DFT code, 3 runs (180 atoms): 26 to 37 s each on one H100.", "the whole cell's rough r²SCAN force constants, by finite differences, in our DFT code, 5 runs (180 atoms): 214 to 241 s each on one H100.", "single points in r²SCAN, HSE06, DD-PBE0, HISS, with the search for lower states, in our DFT code, 2 runs (180 atoms): 40 to 46 s each on one H100."]}